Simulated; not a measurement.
{"material": "Fm-3m MgO(100) on F-43m NbFeSb(100)", "family": "junctions of semiconductors and insulators", "design": {"substrate": "NbFeSb", "film": "MgO", "fit": 1}, "method": "One abrupt interface between two stoichiometric slabs in vacuum, at 0 K, with the film strained to the substrate. Indices are on the axes of each space group's standard setting. Each crystal was relaxed beforehand in r²SCAN+rVV10 in VASP. The learned potential PET-MAD ranked its faces and endings, and with D3 chose the arrangement, and but for magnetic metals and some other magnets set the film's thinning and inner displacements and each slab's far face, which DFT holds as they are. r²SCAN+rVV10 in our DFT code (PAW, 480 eV, dipole correction) relaxed up to 6 Å on each side of the interface, and the same atoms of each slab alone, for up to three pairs of endings. The values are those of the pair with the highest work of separation less the cost of its two cuts, which is the potential's less what the bare slabs gain in DFT. Band edges are those of the unstrained bulk crystals in HSE06, plus any spin–orbit shift from r²SCAN in VASP, lined up by the atoms' potentials in each slab's middle, and followed to the interface along any field there.", "check_against_measurements": {"summary": "The valence offsets were compared with published measurements on 103 pairs, whatever face was measured, and the conduction offsets on 40, many of them derived from measured gaps. They were 0.91 and 0.93 eV off (root mean square). Half of the valence offsets were within 0.38 eV, but 19 missed by over 1 eV, and the worst by 3.9 eV. Sorted afterwards, those with a face that is said to be made neutral by a partly filled plane, or with a warning of a field, did no better than predicting no change, and those with a gap of over 6 eV were about 1.2 eV off. The work and the dipole are unchecked. About a fifth of the library was added after this comparison: most of its magnets, ordered alloys and semimetals, every crystal of over 24 atoms, and those with Pr, Nd or a noble gas.", "properties": {"valence offset": {"bar": "missed, with a mean error in a change of 0.92 eV, against a bar of 0.35 and 1.76 for predicting no change", "least_change_taken_as_resolved": "0.95 eV"}, "conduction offset": {"bar": "missed, with a mean error in a change of 0.70 eV, against a bar of 0.35 and 1.42 for predicting no change", "least_change_taken_as_resolved": "0.95 eV"}}}, "known_limit": "Our DFT code often warns that a k-mesh, which is shifted off Γ, lacks the crystal's symmetry. For 107 bulk crystals with that warning, the HSE06 gaps were within 0.1 eV of VASP's. Its effect on the slabs is untested.", "warnings": ["Nothing tests how far the two crystals would react in time, or whether this interface could be grown. Other faces, endings or oxygen contents can give very different values."], "caution": "Some of these results are doubtful; see the notes after them.", "substrate": {"formula": "NbFeSb", "space_group": "F-43m", "lattice_lengths_A": [5.91, 5.91, 5.91], "face": "(100)", "cells_in_the_ending": 2, "outer_planes_before_relaxing": "Fe, Nb₂Sb₂ at 1.5 Å, Fe₂ at 3.0 Å", "on_the_relaxed_bare_face": "each element's outermost atom lies at a depth of 0.0 Å for Fe, 1.0 Å for Sb and 1.2 Å for Nb", "hse06_gap_eV": 1.26, "r2scan_rvv10_gap_without_spin_orbit_coupling_eV": 0.75, "spin_orbit_coupling_included": true, "bare_ionisation_energy_eV": 4.49, "bare_electron_affinity_eV": 3.23}, "film": {"formula": "MgO", "space_group": "Fm-3m", "lattice_lengths_A": [4.185, 4.185, 4.185], "face": "(100)", "cells_in_the_ending": 1, "outer_planes_before_relaxing": "MgO, MgO at 2.1 Å", "on_the_relaxed_bare_face": "each element's outermost atom lies at a depth of 0.0 Å for O and 0.0 Å for Mg", "note": "The lattice lengths are the unstrained crystal's, and the bare levels the strained film's.", "hse06_gap_eV": 6.69, "r2scan_rvv10_gap_without_spin_orbit_coupling_eV": 5.78, "spin_orbit_coupling_included": false, "bare_ionisation_energy_eV": 6.29, "bare_electron_affinity_eV": -0.4}, "fit": "4 cells of MgO(100) on 2 of NbFeSb(100), with [01-1] along [001], in 34.9 Å² and 120 atoms; the film is strained by −0.1% and −0.1% in the plane and +0.3% along its normal", "values": {"valence_offset_eV": -2.66, "conduction_offset_eV": 2.78, "work_of_separation_J_per_m2": 1.13, "shortest_distance_across_A": 1.92, "interface_dipole_eV": -0.85, "alignment": "straddling (type I), with the lower conduction edge in NbFeSb and the higher valence edge in NbFeSb"}, "standard_errors": {}, "definitions": {"valence_offset_eV": "The film's valence edge less the substrate's.", "conduction_offset_eV": "The film's conduction edge less the substrate's.", "work_of_separation_J_per_m2": "The energy to part the interface into two relaxed slabs, with the film still strained.", "shortest_distance_across_A": "The shortest distance between an atom of the substrate and one of the film.", "interface_dipole_eV": "How far joining raises the film's levels against the substrate's, from where a common vacuum level puts them."}, "search": ["the learned potential PET-MAD, with D3's dispersion, relaxed 32 placings, and has a work of separation of 1.22 J/m² for this one", "NbFeSb(100) is made neutral by a partly filled outer plane, and ends, before relaxing and in 2 cells of its face, in Fe, Nb₂Sb₂ at 1.5 Å, Fe₂ at 3.0 Å", "MgO ends, before relaxing and in one cell of its face, in MgO, MgO at 2.1 Å"], "other_endings": [], "bonding": "shortest distance across 1.92 Å (O–Fe, the film's atom first); contacts within 1.17 times their covalent radii and 0.7 Å of both atoms' shortest: O–Fe 2.9 per nm² at 1.92 Å, Mg–Sb 5.7 per nm² at 3.25 Å", "structure": {"cell_A": [[4.179, 4.179, 0.0], [-4.179, 4.179, 0.0], [0.0, 0.0, 56.0]], "symbols": "Fe Nb Sb Nb Sb Fe Fe Nb Sb Nb Sb Fe Fe Nb Sb Nb Sb Fe Fe Nb Sb Nb Sb Fe Fe Nb Sb Nb Sb Fe Fe Nb Sb Nb Sb Fe Fe Nb Sb Nb Sb Fe Fe Nb Sb Nb Sb Fe Mg O Mg O Mg O Mg O Mg O Mg O Mg O Mg O Mg O Mg O Mg O Mg O Mg O Mg O Mg O Mg O Mg O Mg O Mg O Mg O Mg O Mg O Mg O Mg O Mg O Mg O Mg O Mg O Mg O Mg O Mg O Mg O Mg O Mg O Mg O Mg O", "substrate_atoms": 48, "positions_from_the_learned_potential_A": [[2.09, 4.18, 7.01], [2.09, 2.29, 8.32], [-0.23, 4.18, 8.01], [2.09, 6.07, 8.33], [-3.96, 4.18, 8.01], [-0.0, 2.09, 9.69], [0.0, 6.27, 9.69], [-4.17, 4.18, 11.1], [2.09, 6.27, 11.19], [-0.01, 4.18, 11.1], [2.09, 2.09, 11.18], [2.09, 4.18, 12.62], [-2.09, 4.18, 12.62], [-2.09, 6.27, 14.1], [-0.0, 4.18, 14.1], [2.09, 6.27, 14.1], [0.0, 0.0, 14.1], [0.0, 2.09, 15.58], [-0.0, 6.27, 15.58], [-0.0, 0.0, 17.06], [2.09, 6.27, 17.06], [0.0, 4.18, 17.06], [-2.09, 6.27, 17.06], [2.09, 4.18, 18.53], [-2.09, 4.18, 18.53], [-2.09, 6.27, 20.01], [0.0, 4.18, 20.01], [-2.09, 2.09, 20.01], [-4.18, 4.18, 20.01], [-0.0, 2.09, 21.49], [-0.0, 6.27, 21.49], [-0.0, 0.0, 22.97], [-2.09, 2.09, 22.97], [0.0, 4.18, 22.97], [-2.09, 6.27, 22.97], [2.09, 4.18, 24.44], [-2.09, 4.18, 24.44], [2.09, 2.1, 25.97], [-0.0, 4.18, 25.88], [2.09, 6.27, 25.97], [0.0, 0.0, 25.88], [0.0, 2.09, 27.38], [0.0, 6.27, 27.38], [-3.97, 4.19, 28.75], [2.09, 6.06, 29.03], [-0.2, 4.18, 28.75], [2.09, 2.31, 29.03], [-2.1, 4.18, 30.13], [-0.03, 4.18, 48.98], [2.06, 4.18, 48.99], [2.06, 4.18, 46.89], [-0.03, 4.18, 46.87], [4.15, 4.18, 44.79], [2.06, 4.18, 44.78], [2.06, 4.18, 42.69], [2.06, 6.27, 42.69], [-0.03, 4.18, 40.59], [2.06, 4.18, 40.59], [2.06, 4.18, 38.49], [2.06, 2.09, 38.49], [-0.03, 4.18, 36.39], [2.06, 4.18, 36.41], [2.06, 4.18, 34.31], [-0.04, 4.18, 34.32], [0.02, 4.18, 32.2], [2.06, 4.18, 32.27], [2.06, 6.27, 48.98], [-0.03, 2.09, 48.99], [-0.03, 2.09, 46.89], [2.06, 6.27, 46.87], [2.06, 2.09, 44.79], [-0.03, 2.09, 44.78], [-0.03, 2.09, 42.69], [-0.03, 4.18, 42.69], [2.06, 6.27, 40.59], [-0.03, 2.09, 40.59], [-0.03, 2.09, 38.49], [4.15, 4.18, 38.49], [2.06, 6.28, 36.39], [-0.03, 2.09, 36.42], [-0.03, 2.09, 34.29], [2.06, 6.29, 34.32], [2.06, 6.23, 32.14], [-0.03, 2.09, 32.25], [2.06, 2.09, 48.98], [-0.03, 6.27, 48.99], [-0.03, 6.27, 46.89], [2.06, 2.09, 46.87], [2.06, 6.27, 44.79], [-0.03, 6.27, 44.78], [-0.03, 6.27, 42.69], [4.15, 4.18, 42.69], [2.06, 2.09, 40.59], [-0.03, 6.27, 40.59], [-0.03, 6.27, 38.49], [-0.03, 4.18, 38.49], [2.06, 2.09, 36.39], [-0.03, 6.27, 36.42], [-0.03, 6.27, 34.29], [2.06, 2.08, 34.32], [2.06, 2.13, 32.14], [-0.03, 6.27, 32.25], [4.15, 4.18, 48.98], [-2.12, 4.18, 48.99], [-2.12, 4.18, 46.89], [4.15, 4.18, 46.87], [-0.03, 4.18, 44.79], [-2.12, 4.18, 44.78], [-2.12, 4.18, 42.69], [2.06, 2.09, 42.69], [4.15, 4.18, 40.59], [-2.12, 4.18, 40.59], [-2.12, 4.18, 38.49], [2.06, 6.27, 38.49], [4.16, 4.18, 36.39], [-2.12, 4.18, 36.42], [-2.12, 4.18, 34.31], [4.17, 4.18, 34.32], [4.11, 4.18, 32.19], [-2.12, 4.18, 32.1]], "relaxed_positions_A": [[2.09, 4.18, 7.01], [2.09, 2.29, 8.32], [-0.23, 4.18, 8.01], [2.09, 6.07, 8.33], [-3.96, 4.18, 8.01], [-0.0, 2.09, 9.69], [0.0, 6.27, 9.69], [-4.17, 4.18, 11.1], [2.09, 6.27, 11.19], [-0.01, 4.18, 11.1], [2.09, 2.09, 11.18], [2.09, 4.18, 12.62], [-2.09, 4.18, 12.62], [-2.09, 6.27, 14.1], [0.0, 4.18, 14.1], [2.09, 6.27, 14.1], [0.0, 0.0, 14.1], [0.0, 2.09, 15.58], [0.0, 6.27, 15.58], [0.0, 0.0, 17.06], [2.09, 6.27, 17.06], [0.0, 4.18, 17.06], [-2.09, 6.27, 17.06], [2.09, 4.18, 18.53], [-2.09, 4.18, 18.53], [-2.09, 6.27, 20.01], [0.0, 4.18, 20.01], [-2.09, 2.09, 20.01], [-4.18, 4.18, 20.01], [0.0, 2.09, 21.49], [0.0, 6.27, 21.49], [0.0, 0.0, 22.97], [-2.09, 2.09, 22.97], [0.0, 4.18, 22.97], [-2.09, 6.27, 22.97], [2.09, 4.18, 24.44], [-2.09, 4.18, 24.44], [2.09, 2.07, 25.98], [0.02, 4.18, 25.88], [2.09, 6.29, 25.98], [-0.02, -0.0, 25.88], [-0.0, 2.09, 27.4], [-0.0, 6.27, 27.4], [-3.87, 4.18, 28.73], [2.09, 6.0, 29.06], [-0.3, 4.18, 28.72], [2.09, 2.36, 29.06], [-2.1, 4.18, 30.23], [-0.01, 4.18, 49.14], [2.08, 4.18, 49.15], [2.08, 4.18, 47.05], [-0.01, 4.18, 47.03], [4.17, 4.18, 44.95], [2.08, 4.18, 44.94], [2.08, 4.18, 42.85], [2.08, 6.27, 42.85], [-0.01, 4.18, 40.75], [2.08, 4.18, 40.75], [2.08, 4.18, 38.65], [2.08, 2.09, 38.65], [-0.01, 4.18, 36.55], [2.08, 4.18, 36.54], [2.08, 4.18, 34.45], [-0.03, 4.18, 34.44], [0.04, 4.18, 32.34], [2.08, 4.18, 32.38], [2.08, 6.27, 49.14], [-0.01, 2.09, 49.15], [-0.01, 2.09, 47.05], [2.08, 6.27, 47.03], [2.08, 2.09, 44.95], [-0.01, 2.09, 44.94], [-0.01, 2.09, 42.85], [-0.01, 4.18, 42.85], [2.08, 6.27, 40.75], [-0.01, 2.09, 40.75], [-0.01, 2.09, 38.65], [4.17, 4.18, 38.65], [2.08, 6.27, 36.55], [-0.01, 2.09, 36.55], [-0.01, 2.09, 34.43], [2.08, 6.29, 34.44], [2.08, 6.22, 32.3], [-0.01, 2.09, 32.37], [2.08, 2.09, 49.14], [-0.01, 6.27, 49.15], [-0.01, 6.27, 47.05], [2.08, 2.09, 47.03], [2.08, 6.27, 44.95], [-0.01, 6.27, 44.94], [-0.01, 6.27, 42.85], [4.17, 4.18, 42.85], [2.08, 2.09, 40.75], [-0.01, 6.27, 40.75], [-0.01, 6.27, 38.65], [-0.01, 4.18, 38.65], [2.08, 2.09, 36.55], [-0.01, 6.27, 36.55], [-0.01, 6.27, 34.43], [2.08, 2.07, 34.44], [2.08, 2.14, 32.3], [-0.01, 6.27, 32.37], [4.17, 4.18, 49.14], [-2.1, 4.18, 49.15], [-2.1, 4.18, 47.05], [4.16, 4.18, 47.03], [-0.01, 4.18, 44.95], [-2.1, 4.18, 44.94], [-2.1, 4.18, 42.85], [2.08, 2.09, 42.85], [4.17, 4.18, 40.75], [-2.1, 4.18, 40.75], [-2.1, 4.18, 38.65], [2.08, 6.27, 38.65], [4.17, 4.18, 36.55], [-2.1, 4.18, 36.56], [-2.1, 4.18, 34.47], [4.19, 4.18, 34.44], [4.11, 4.18, 32.34], [-2.1, 4.18, 32.15]], "largest_force_eV_per_A": 0.035}, "notes_on_the_results": {"warnings": ["Alone, the slab of NbFeSb has states deep in its gap, as a face that isn't fully reconstructed does. Its bare levels, the dipole and the work may therefore be far from a real surface's, and so may the line-up where the crystals hardly bond.", "The joined cell has next to no gap in r²SCAN, so the offsets depend on how the states there are filled."]}, "run_times": ["structure search with the learned potential PET-MAD and D3 (120 atoms): 133 s on 16 vCPUs (AMD EPYC).", "r²SCAN+rVV10 potentials and edges of a bulk crystal in our DFT code, 2 runs (2 to 3 atoms): 3 to 6 s each on 16 vCPUs (AMD EPYC, Intel Xeon).", "HSE06 band edges of a bulk crystal in our DFT code, 2 runs (2 to 3 atoms): 4 to 11 s each on 16 vCPUs (AMD EPYC).", "r²SCAN+rVV10 relaxation of a slab in our DFT code, 3 runs (48 to 120 atoms): 93 to 1,318 s each on 16 vCPUs (AMD EPYC).", "r²SCAN+rVV10 single point of a slab in our DFT code, 3 runs (48 to 120 atoms): 23 to 236 s each on 16 vCPUs (AMD EPYC)."]}